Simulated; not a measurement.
{"material": "amorphous Si₄₀Al₃₀Sc₁₇La₁₃ oxide", "family": "silicate, aluminate and oxynitride glasses", "design": {"Al": 30, "Mg": 0, "Sr": 0, "La": 13, "Y": 0, "Sc": 17, "Ta": 0, "Ti": 0, "nitrogen": 0}, "nominal_atomic_percent": {"Si": 14.81, "Al": 11.11, "Sc": 6.3, "La": 4.82, "O": 62.96}, "method": "One small cell of this glass, which a learned potential quenched from the melt. r²SCAN in the DFT code relaxed the atoms without spin, in a cell whose volume the potential had set, and HSE06 was run on the result. A gap lies between a cell's highest filled and lowest empty levels at Γ, so tail and defect states count. The formation energy is from the elements' crystals and O₂ and N₂ molecules, with no correction. The quench is many orders of magnitude faster than any real melt's, and the glass has no hydrogen or pores, so a deposited film may be denser or lighter. This composition may crystallise or unmix when it is really melted.", "check_against_measurements": "None of these values has been checked against measurements.", "atoms_in_the_cell": {"Al": 9, "La": 4, "O": 51, "Sc": 5, "Si": 12}, "shows_crystalline_order": false, "formation_energy_ev_per_atom": -3.23, "r2scan_gap_ev": 4.225, "hse06_gap_ev": 5.829, "relaxation": {"converged": true, "steps": 8, "energy_change_ev": -0.124, "largest_force_left_ev_per_angstrom": 0.056}, "structure_from_the_learned_potential": {"cubic_cell_side_angstrom": 10.288, "positions_angstrom": {"Al": [[7.387, 8.42, 7.372], [4.98, 4.121, 3.067], [3.167, 2.022, 2.838], [7.503, 0.087, 5.049], [9.771, 6.769, 6.376], [3.342, 2.298, 8.074], [8.4, 0.279, 2.024], [1.607, 0.293, 9.865], [5.08, 2.124, 0.432]], "La": [[6.818, 7.601, 3.68], [7.885, 3.81, 5.51], [4.366, 9.481, 7.833], [9.254, 7.771, 0.148]], "O": [[10.266, 4.179, 8.945], [0.524, 5.073, 3.082], [6.861, 5.569, 6.343], [1.351, 7.074, 0.826], [7.079, 9.947, 8.253], [4.86, 6.916, 5.374], [4.484, 5.308, 7.596], [5.298, 0.162, 10.003], [1.419, 1.551, 2.747], [1.918, 4.192, 0.409], [10.144, 2.416, 7.172], [3.262, 3.794, 2.837], [2.768, 0.719, 8.621], [5.734, 3.199, 1.758], [9.669, 3.777, 0.982], [2.116, 6.58, 8.653], [4.544, 8.643, 3.352], [5.846, 7.569, 7.745], [8.364, 4.431, 3.239], [4.464, 1.854, 6.806], [6.93, 5.419, 0.421], [0.746, 1.797, 10.124], [4.143, 5.788, 0.602], [10.271, 5.042, 6.545], [2.174, 9.92, 1.208], [7.574, 9.858, 3.371], [9.974, 2.465, 4.742], [3.916, 1.474, 4.307], [2.177, 3.589, 7.654], [4.184, 2.98, 9.455], [8.95, 0.391, 5.914], [5.4, 3.621, 4.728], [6.9, 2.004, 10.017], [4.1, 1.197, 1.602], [9.987, 9.865, 1.831], [3.468, 8.498, 9.834], [8.981, 6.389, 4.776], [8.801, 7.47, 7.725], [5.896, 7.809, 1.178], [6.529, 1.503, 5.295], [1.247, 0.424, 5.951], [8.88, 6.909, 2.253], [0.552, 8.052, 5.938], [5.605, 5.723, 2.711], [7.868, 9.906, 0.458], [6.963, 8.868, 5.738], [2.807, 6.687, 3.645], [3.042, 8.725, 5.587], [0.912, 8.971, 9.412], [8.47, 1.968, 2.269], [1.384, 9.356, 3.733]], "Sc": [[4.313, 9.352, 1.293], [3.306, 5.0, 9.167], [7.622, 3.575, 1.129], [2.287, 5.579, 2.054], [10.11, 3.023, 2.851]], "Si": [[5.659, 6.193, 1.084], [10.196, 1.372, 5.925], [2.012, 7.729, 9.758], [1.461, 9.195, 5.343], [3.743, 7.708, 4.425], [1.139, 10.23, 2.418], [9.36, 5.771, 3.301], [0.566, 3.867, 7.489], [6.9, 0.386, 9.691], [0.577, 3.409, 10.248], [5.476, 6.247, 6.796], [5.003, 2.105, 5.286]]}}, "structure_relaxed_by_dft": {"cubic_cell_side_angstrom": 10.288, "positions_angstrom": {"Al": [[7.391, 8.371, 7.38], [5.001, 4.101, 3.068], [3.15, 2.017, 2.855], [7.517, 0.08, 5.084], [9.822, 6.785, 6.369], [3.352, 2.288, 8.092], [8.391, 0.271, 2.054], [1.589, 0.303, 9.851], [5.073, 2.1, 0.451]], "La": [[6.805, 7.578, 3.734], [7.823, 3.789, 5.488], [4.362, 9.445, 7.856], [9.285, 7.735, 0.172]], "O": [[10.257, 4.211, 8.93], [0.528, 5.064, 3.053], [6.84, 5.671, 6.137], [1.321, 7.084, 0.809], [7.074, 9.889, 8.293], [4.788, 6.949, 5.37], [4.553, 5.241, 7.565], [5.288, 0.15, 10.025], [1.4, 1.545, 2.759], [1.908, 4.24, 0.395], [10.213, 2.443, 7.15], [3.285, 3.786, 2.821], [2.754, 0.7, 8.594], [5.758, 3.182, 1.756], [9.658, 3.782, 0.972], [2.186, 6.594, 8.647], [4.543, 8.685, 3.366], [5.841, 7.526, 7.734], [8.377, 4.442, 3.281], [4.477, 1.835, 6.829], [6.904, 5.41, 0.43], [0.774, 1.838, 10.104], [4.133, 5.799, 0.603], [0.056, 5.07, 6.535], [2.169, 9.932, 1.194], [7.607, 9.832, 3.413], [9.877, 2.439, 4.716], [3.884, 1.472, 4.33], [2.205, 3.605, 7.707], [4.188, 2.961, 9.477], [8.939, 0.408, 5.997], [5.396, 3.596, 4.736], [6.903, 1.968, 10.007], [4.105, 1.18, 1.636], [9.982, 9.875, 1.832], [3.477, 8.49, 9.877], [9.05, 6.455, 4.759], [8.812, 7.428, 7.722], [5.874, 7.804, 1.206], [6.517, 1.485, 5.314], [1.244, 0.476, 5.88], [8.857, 6.877, 2.241], [0.553, 8.127, 5.974], [5.6, 5.714, 2.729], [7.847, 9.881, 0.498], [6.963, 8.863, 5.763], [2.78, 6.751, 3.596], [3.033, 8.769, 5.589], [0.919, 8.962, 9.387], [8.439, 1.971, 2.246], [1.392, 9.331, 3.71]], "Sc": [[4.314, 9.341, 1.326], [3.364, 4.991, 9.155], [7.613, 3.562, 1.056], [2.288, 5.563, 2.046], [10.073, 3.004, 2.843]], "Si": [[5.645, 6.19, 1.106], [10.182, 1.39, 5.914], [2.02, 7.731, 9.758], [1.464, 9.235, 5.331], [3.707, 7.754, 4.407], [1.145, 10.226, 2.406], [9.385, 5.779, 3.31], [0.608, 3.897, 7.488], [6.889, 0.344, 9.719], [0.574, 3.451, 10.237], [5.453, 6.244, 6.742], [4.988, 2.08, 5.298]]}}, "run_times": ["a learned potential's quench at 7 K/ps in LAMMPS, 4 melts to a run, 4 runs (397 to 402 atoms): 3,461 to 4,778 s each on 4 vCPUs (AMD EPYC).", "a learned potential's quench of 6 small cells in LAMMPS (81 atoms): 192 s on 4 vCPUs (AMD EPYC).", "r²SCAN relaxation, 6 runs (81 atoms): 34 to 121 s each on 16 vCPUs (AMD EPYC, Intel Xeon).", "r²SCAN single point, 6 runs (81 atoms): 9 to 16 s each on 16 vCPUs (Intel Xeon).", "HSE06 single point, 6 runs (81 atoms): 22 to 28 s each on 16 vCPUs (Intel Xeon)."]}